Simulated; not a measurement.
{"series": "Wet etching by H₂O₂ with F⁻, as an oxidant, with 3 further water molecules: Si–H on cages cut from silicon", "what_changes": "the site", "about": "These values are gathered from the members' own records, and the series may have further members that aren't given here. A pair of members is compared in the methods that have both. The methods disagree on it if two put it in opposite orders, each by more than any stated margin, and it's otherwise too close to tell if one is within that margin. Signs are counted likewise. A percentage is null where the mean size is within the margin. Agreement between methods doesn't show that they're right.", "quantities": [{"quantity": "the free-energy barrier at 25 °C, in kJ/mol, as the largest rise from the separate reactants, their complex or an intermediate", "methods_and_checks": ["Each cluster is a free molecule, whose name gives the bond that breaks after a dash, or as atoms 1 and 2 of its SMILES, and one step's rate isn't a film's etch rate. The functionals' values are def2-TZVPD single points by PySCF 2.15.1, in SMD water unless another continuum is named, on B3LYP-D4's structures, which a learned potential proposed, and with B3LYP-D4's vibrations. Any CCSD(T) is Psi4 1.11's DLPNO, with MP2's correction to the basis limit and ωB97M-V's solvation. The separate reactants are the cluster alone, and the etchant with its waters, each at 1 mol/L but for water, which is pure. Every method's barrier is along the path whose top is the lowest found by ωB97M-V, though it may start from a minimum beside that path, and every method's highest free energy is on that same path, which needn't be the lowest by the other methods. These calculations missed their check against measurements. ωB97M-V's barriers are 13 kJ/mol (17%) off on average for molecules in water, and order 49 of 53 clearly different pairs rightly, but its differences are about as far off as the measured ones are large. Against films' etch rates it's 27 kJ/mol (30%) off for Si, Ge and their compounds, and 44 (54%) too low for metals' oxides. It orders only 24 of 35 clear pairs of films rightly, and wrongly makes nitride faster than silica in dilute HF, and Ge slower than Si in H₂O₂.", "In our oxidations by peroxides, ωB97M-V is on average 14 kJ/mol (about 12% of the barrier) above CCSD(T) at 100 highest saddles whose O–O is over 1.7 Å, by up to 49, but on average level with it at 292 shorter ones. So a barrier with a long O–O is probably too high, and its choice between two mechanisms with unlike O–O lengths is unreliable.", "The products' complex is the lowest oxidised form that was found, which may lie further steps beyond the last saddle.", "The etchant's parts start together, and the cost of bringing them together from a dilute bath is left out."], "members": [{"member": "Si–H at a corner of a ten-atom cage cut from silicon and capped with H, as on a (111) face", "note": "Oxidation in several steps. Its zero leaves out the coming together of F⁻ and H₂O₂ from a dilute bath, whose free energy is −6 kJ/mol by ωB97M-V at 1 mol/L, from three waters round each.", "ωB97M-V": 149.0, "PBE0-D3(BJ)": 130.0, "r²SCAN-D4": 94.0, "LC-ωPBE-D3(BJ)": 176.8, "ωB97M-V in C-PCM": 138.0}, {"member": "SiH–H on an edge of a ten-atom cage cut from silicon and capped with H, as on a (100) face", "note": "Oxidation in several steps. Its zero leaves out the coming together of F⁻ and H₂O₂ from a dilute bath, whose free energy is −6 kJ/mol by ωB97M-V at 1 mol/L, from three waters round each.", "ωB97M-V": 143.4, "PBE0-D3(BJ)": 123.7, "r²SCAN-D4": 88.6, "LC-ωPBE-D3(BJ)": 169.9, "ωB97M-V in C-PCM": 132.9}, {"member": "Si(OH)–H on an edge of a ten-atom cage cut from silicon and capped with H, as on a (100) face", "note": "Oxidation in several steps. Its zero leaves out the coming together of F⁻ and H₂O₂ from a dilute bath, whose free energy is −6 kJ/mol by ωB97M-V at 1 mol/L, from three waters round each.", "ωB97M-V": 110.2, "PBE0-D3(BJ)": 91.7, "r²SCAN-D4": 58.0, "LC-ωPBE-D3(BJ)": 134.1, "ωB97M-V in C-PCM": 97.0}, {"member": "Si–H on the dimer of a nine-atom cage cut from Si(100) and capped with H", "note": "Oxidation in several steps. Its zero leaves out the coming together of F⁻ and H₂O₂ from a dilute bath, whose free energy is −6 kJ/mol by ωB97M-V at 1 mol/L, from three waters round each.", "ωB97M-V": 147.6, "PBE0-D3(BJ)": 127.8, "r²SCAN-D4": 91.6, "LC-ωPBE-D3(BJ)": 174.5, "ωB97M-V in C-PCM": 137.0}], "agreement": {"margin": 4.0, "all methods": {"on_each_member's_sign": {"agree": 4, "disagree": 0}, "on_each_pair's_order": {"agree": 4, "disagree": 0, "too_close_to_tell": 2}}, "PBE0-D3(BJ) against ωB97M-V": {"on_each_member's_sign": {"agree": 4, "disagree": 0}, "on_each_pair's_order": {"agree": 5, "disagree": 0, "too_close_to_tell": 1}, "mean_difference": -19.2, "mean_absolute_difference_as_percent_of_the_mean_size": 14.0, "mean_absolute_difference_in_changes_between_members_as_percent_of_their_mean_size": 3.8}, "r²SCAN-D4 against ωB97M-V": {"on_each_member's_sign": {"agree": 4, "disagree": 0}, "on_each_pair's_order": {"agree": 4, "disagree": 0, "too_close_to_tell": 2}, "mean_difference": -54.5, "mean_absolute_difference_as_percent_of_the_mean_size": 39.6, "mean_absolute_difference_in_changes_between_members_as_percent_of_their_mean_size": 9.6}, "LC-ωPBE-D3(BJ) against ωB97M-V": {"on_each_member's_sign": {"agree": 4, "disagree": 0}, "on_each_pair's_order": {"agree": 5, "disagree": 0, "too_close_to_tell": 1}, "mean_difference": 26.3, "mean_absolute_difference_as_percent_of_the_mean_size": 19.1, "mean_absolute_difference_in_changes_between_members_as_percent_of_their_mean_size": 10.0}, "ωB97M-V in C-PCM against ωB97M-V": {"on_each_member's_sign": {"agree": 4, "disagree": 0}, "on_each_pair's_order": {"agree": 5, "disagree": 0, "too_close_to_tell": 1}, "mean_difference": -11.3, "mean_absolute_difference_as_percent_of_the_mean_size": 8.2, "mean_absolute_difference_in_changes_between_members_as_percent_of_their_mean_size": 7.0}}}, {"quantity": "the path's highest free energy above the separate reactants at 25 °C, in kJ/mol", "methods_and_checks": ["Each cluster is a free molecule, whose name gives the bond that breaks after a dash, or as atoms 1 and 2 of its SMILES, and one step's rate isn't a film's etch rate. The functionals' values are def2-TZVPD single points by PySCF 2.15.1, in SMD water unless another continuum is named, on B3LYP-D4's structures, which a learned potential proposed, and with B3LYP-D4's vibrations. Any CCSD(T) is Psi4 1.11's DLPNO, with MP2's correction to the basis limit and ωB97M-V's solvation. The separate reactants are the cluster alone, and the etchant with its waters, each at 1 mol/L but for water, which is pure. Every method's barrier is along the path whose top is the lowest found by ωB97M-V, though it may start from a minimum beside that path, and every method's highest free energy is on that same path, which needn't be the lowest by the other methods. These calculations missed their check against measurements. ωB97M-V's barriers are 13 kJ/mol (17%) off on average for molecules in water, and order 49 of 53 clearly different pairs rightly, but its differences are about as far off as the measured ones are large. Against films' etch rates it's 27 kJ/mol (30%) off for Si, Ge and their compounds, and 44 (54%) too low for metals' oxides. It orders only 24 of 35 clear pairs of films rightly, and wrongly makes nitride faster than silica in dilute HF, and Ge slower than Si in H₂O₂.", "In our oxidations by peroxides, ωB97M-V is on average 14 kJ/mol (about 12% of the barrier) above CCSD(T) at 100 highest saddles whose O–O is over 1.7 Å, by up to 49, but on average level with it at 292 shorter ones. So a barrier with a long O–O is probably too high, and its choice between two mechanisms with unlike O–O lengths is unreliable.", "The products' complex is the lowest oxidised form that was found, which may lie further steps beyond the last saddle.", "The etchant's parts start together, and the cost of bringing them together from a dilute bath is left out."], "members": [{"member": "Si–H at a corner of a ten-atom cage cut from silicon and capped with H, as on a (111) face", "ωB97M-V": 149.0, "PBE0-D3(BJ)": 130.0, "r²SCAN-D4": 94.0, "LC-ωPBE-D3(BJ)": 176.8, "ωB97M-V in C-PCM": 138.0}, {"member": "SiH–H on an edge of a ten-atom cage cut from silicon and capped with H, as on a (100) face", "ωB97M-V": 143.4, "PBE0-D3(BJ)": 123.7, "r²SCAN-D4": 88.6, "LC-ωPBE-D3(BJ)": 169.9, "ωB97M-V in C-PCM": 132.9}, {"member": "Si(OH)–H on an edge of a ten-atom cage cut from silicon and capped with H, as on a (100) face", "ωB97M-V": 110.2, "PBE0-D3(BJ)": 91.7, "r²SCAN-D4": 58.0, "LC-ωPBE-D3(BJ)": 134.1, "ωB97M-V in C-PCM": 97.0}, {"member": "Si–H on the dimer of a nine-atom cage cut from Si(100) and capped with H", "ωB97M-V": 147.6, "PBE0-D3(BJ)": 127.8, "r²SCAN-D4": 91.6, "LC-ωPBE-D3(BJ)": 174.5, "ωB97M-V in C-PCM": 137.0}], "agreement": {"margin": 4.0, "all methods": {"on_each_member's_sign": {"agree": 4, "disagree": 0}, "on_each_pair's_order": {"agree": 4, "disagree": 0, "too_close_to_tell": 2}}, "PBE0-D3(BJ) against ωB97M-V": {"on_each_member's_sign": {"agree": 4, "disagree": 0}, "on_each_pair's_order": {"agree": 5, "disagree": 0, "too_close_to_tell": 1}, "mean_difference": -19.2, "mean_absolute_difference_as_percent_of_the_mean_size": 14.0, "mean_absolute_difference_in_changes_between_members_as_percent_of_their_mean_size": 3.8}, "r²SCAN-D4 against ωB97M-V": {"on_each_member's_sign": {"agree": 4, "disagree": 0}, "on_each_pair's_order": {"agree": 4, "disagree": 0, "too_close_to_tell": 2}, "mean_difference": -54.5, "mean_absolute_difference_as_percent_of_the_mean_size": 39.6, "mean_absolute_difference_in_changes_between_members_as_percent_of_their_mean_size": 9.6}, "LC-ωPBE-D3(BJ) against ωB97M-V": {"on_each_member's_sign": {"agree": 4, "disagree": 0}, "on_each_pair's_order": {"agree": 5, "disagree": 0, "too_close_to_tell": 1}, "mean_difference": 26.3, "mean_absolute_difference_as_percent_of_the_mean_size": 19.1, "mean_absolute_difference_in_changes_between_members_as_percent_of_their_mean_size": 10.0}, "ωB97M-V in C-PCM against ωB97M-V": {"on_each_member's_sign": {"agree": 4, "disagree": 0}, "on_each_pair's_order": {"agree": 5, "disagree": 0, "too_close_to_tell": 1}, "mean_difference": -11.3, "mean_absolute_difference_as_percent_of_the_mean_size": 8.2, "mean_absolute_difference_in_changes_between_members_as_percent_of_their_mean_size": 7.0}}}]}